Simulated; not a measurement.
{"formula": "Pt2CuSi4", "space_group": "R-3m", "property": "plasma frequency and Fermi velocity", "method": {"name": "r²SCAN", "program": "The DFT code and BoltzTraP2 26.3.1", "known_error": "In our tests on 28 metals, its plasma frequencies missed the measured ones by 13% in the median and were mostly too high, most of all in the magnets Fe and FeSn, at 1.7 and 2.6 times the measured."}, "notes": ["BoltzTraP2 interpolated the bands from 264 irreducible k-points. The sums over the Fermi surface are at 300 K, without spin–orbit coupling. The plasma frequency is Drude's, unscreened. All electrons are taken to have one mean free path λ, which isn't calculated. Correlations that make electrons heavier are left out."], "structure": {"cell": {"a": 3.876, "c": 25.022}, "sites": [["Pt", "6c", 0, 0, 0.0998], ["Cu", "3a", 0, 0, 0], ["Si", "6c", 0, 0, 0.1977], ["Si", "6c", 0, 0, 0.3832]], "relaxed_in": "r²SCAN", "starting_structure": "a guess, made by putting other elements into a known structure and scaling its cell"}, "values": {"plasma_frequency_eV": 5.86, "rms_fermi_velocity_1e5_m_per_s": 7.96, "resistivity_times_mean_free_path_1e-16_ohm_m2": 12.3, "lowest_plasma_frequency_eV": 4.27, "highest_plasma_frequency_eV": 6.51, "resistivity_times_mean_free_path_along_best_axis_1e-16_ohm_m2": 10.2, "resistivity_times_mean_free_path_along_worst_axis_1e-16_ohm_m2": 20.5}, "ground_state": {"method": "r²SCAN", "program": "dft", "energy_above_hull_meV_per_atom": 77, "magnetic_order": "none"}, "notes_on_the_results": {"notes": ["The plasma frequency is 6.51 eV in the ab plane and 4.27 along c, with a root mean square of 5.86. On their own k-mesh, these sums have 0.32 states per eV and atom at the Fermi level.", "The resistivity times λ is 10.2 × 10⁻¹⁶ Ω m² in the ab plane and 20.5 along c, with a harmonic mean of 12.3."]}, "run_times": {"this_property": ["r²SCAN single point with band energies (7 atoms, 400 k-points, bands at 80 k-points): 11 s on 4 vCPUs (AMD EPYC).", "r²SCAN single point with band energies, 2 runs (7 atoms, 400 k-points): 9 s (bands at 320 k-points) and 11 s (bands at 264 k-points) on 16 vCPUs (AMD EPYC).", "BoltzTraP2, band interpolation and Boltzmann transport, 2 runs (7 atoms, 6 bands): 14 s (80 irreducible k-points) and 14 s (264 irreducible k-points) on 4 vCPUs (AMD EPYC).", "Together these used 7.9 vCPU-minutes."]}}